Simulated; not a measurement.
{"material": "I-42d ZnGeP₂(110) on P2₁2₁2₁ GeF₂(100)", "family": "junctions of semiconductors and insulators", "design": {"substrate": "GeF2", "film": "ZnGeP2", "fit": 1}, "method": "One abrupt interface between two stoichiometric slabs in vacuum, at 0 K, with the film strained to the substrate. Indices are on the axes of each space group's standard setting. Each crystal was relaxed beforehand in r²SCAN+rVV10 in VASP. The learned potential PET-MAD ranked its faces and endings, and with D3 chose the arrangement, and but for magnetic metals and some other magnets set the film's thinning and inner displacements and each slab's far face, which DFT holds as they are. r²SCAN+rVV10 in our DFT code (PAW, 480 eV, dipole correction) relaxed up to 6 Å on each side of the interface, and the same atoms of each slab alone, for up to three pairs of endings. The values are those of the pair with the highest work of separation less the cost of its two cuts, which is the potential's less what the bare slabs gain in DFT. Band edges are those of the unstrained bulk crystals in HSE06, plus any spin–orbit shift from r²SCAN in VASP, lined up by the atoms' potentials in each slab's middle, and followed to the interface along any field there.", "check_against_measurements": {"summary": "The valence offsets were compared with published measurements on 103 pairs, whatever face was measured, and the conduction offsets on 40, many of them derived from measured gaps. They were 0.91 and 0.93 eV off (root mean square). Half of the valence offsets were within 0.38 eV, but 19 missed by over 1 eV, and the worst by 3.9 eV. Sorted afterwards, those with a face that is said to be made neutral by a partly filled plane, or with a warning of a field, did no better than predicting no change, and those with a gap of over 6 eV were about 1.2 eV off. The work and the dipole are unchecked. About a fifth of the library was added after this comparison: most of its magnets, ordered alloys and semimetals, every crystal of over 24 atoms, and those with Pr, Nd or a noble gas.", "properties": {"valence offset": {"bar": "missed, with a mean error in a change of 0.92 eV, against a bar of 0.35 and 1.76 for predicting no change", "least_change_taken_as_resolved": "0.95 eV"}, "conduction offset": {"bar": "missed, with a mean error in a change of 0.70 eV, against a bar of 0.35 and 1.42 for predicting no change", "least_change_taken_as_resolved": "0.95 eV"}}}, "known_limit": "Our DFT code often warns that a k-mesh, which is shifted off Γ, lacks the crystal's symmetry. For 107 bulk crystals with that warning, the HSE06 gaps were within 0.1 eV of VASP's. Its effect on the slabs is untested.", "warnings": ["Nothing tests how far the two crystals would react in time, or whether this interface could be grown. Other faces, endings or oxygen contents can give very different values."], "caution": "Some of these results are doubtful; see the notes after them.", "substrate": {"formula": "GeF2", "space_group": "P2_12_12_1", "lattice_lengths_A": [4.41, 5.09, 7.952], "face": "(100)", "cells_in_the_ending": 1, "outer_planes_before_relaxing": "Ge, F₂ at 0.9 Å, F₂ at 1.4 Å, Ge₂ at 2.2 Å", "on_the_relaxed_bare_face": "each element's outermost atom lies at a depth of 0.0 Å for Ge and 0.6 Å for F", "hse06_gap_eV": 5.14, "r2scan_rvv10_gap_without_spin_orbit_coupling_eV": 4.42, "spin_orbit_coupling_included": true, "bare_ionisation_energy_eV": 6.99, "bare_electron_affinity_eV": 1.85}, "film": {"formula": "ZnGeP2", "space_group": "I-42d", "lattice_lengths_A": [5.432, 5.432, 10.681], "face": "(110)", "cells_in_the_ending": 1, "outer_planes_before_relaxing": "ZnGeP₂, ZnGeP₂ at 1.9 Å", "on_the_relaxed_bare_face": "each element's outermost atom lies at a depth of 0.0 Å for P, 0.7 Å for Zn and 0.7 Å for Ge", "note": "The lattice lengths are the unstrained crystal's, and the bare levels the strained film's.", "hse06_gap_eV": 1.87, "r2scan_rvv10_gap_without_spin_orbit_coupling_eV": 1.39, "spin_orbit_coupling_included": true, "bare_ionisation_energy_eV": 5.67, "bare_electron_affinity_eV": 3.8}, "fit": "2 cells of ZnGeP₂(110) on 2 of GeF₂(100), with [1-10] along [001], in 81.0 Å² and 204 atoms; the film is strained by +3.5% and −4.7% in the plane and +1.3% along its normal", "values": {"valence_offset_eV": 1.72, "conduction_offset_eV": -1.55, "work_of_separation_J_per_m2": 0.54, "shortest_distance_across_A": 1.83, "interface_dipole_eV": 0.4, "alignment": "straddling (type I), with the lower conduction edge in ZnGeP₂ and the higher valence edge in ZnGeP₂"}, "standard_errors": {}, "definitions": {"valence_offset_eV": "The film's valence edge less the substrate's.", "conduction_offset_eV": "The film's conduction edge less the substrate's.", "work_of_separation_J_per_m2": "The energy to part the interface into two relaxed slabs, with the film still strained.", "shortest_distance_across_A": "The shortest distance between an atom of the substrate and one of the film.", "interface_dipole_eV": "How far joining raises the film's levels against the substrate's, from where a common vacuum level puts them."}, "search": ["the learned potential PET-MAD, with D3's dispersion, relaxed 32 placings, and has a work of separation of 0.55 J/m² for this one", "GeF₂ ends, before relaxing and in one cell of its face, in Ge, F₂ at 0.9 Å, F₂ at 1.4 Å, Ge₂ at 2.2 Å", "ZnGeP₂ ends, before relaxing and in one cell of its face, in ZnGeP₂, ZnGeP₂ at 1.9 Å"], "other_endings": [], "bonding": "shortest distance across 1.83 Å (Ge–F, the film's atom first); contacts within 1.17 times their covalent radii and 0.7 Å of both atoms' shortest: Ge–F 1.2 per nm² at 1.83 Å, P–Ge 3.7 per nm² at 2.32–2.56 Å, Zn–Ge 1.2 per nm² at 2.51 Å, Ge–Ge 1.2 per nm² at 2.57 Å", "structure": {"cell_A": [[0.0, 7.952, 0.0], [-10.181, 0.0, 0.0], [0.0, 0.0, 57.6]], "symbols": "Ge F F F F Ge Ge F F F F Ge Ge F F F F Ge Ge F F F F Ge Ge F F F F Ge Ge F F F F Ge Ge F F F F Ge Ge F F F F Ge Ge F F F F Ge Ge F F F F Ge Ge F F F F Ge Ge F F F F Ge Ge F F F F Ge Ge F F F F Ge Ge F F F F Ge Ge F F F F Ge Ge F F F F Ge Ge F F F F Ge P Zn Ge P P Zn Ge P P Zn Ge P P Zn Ge P P Zn Ge P P Zn Ge P P Zn Ge P P Zn Ge P P Zn Ge P P Zn Ge P P Zn Ge P P Zn Ge P P Zn Ge P P Zn Ge P P Zn Ge P P Zn Ge P P Zn Ge P P Zn Ge P P Zn Ge P P Zn Ge P P Zn Ge P P Zn Ge P P Zn Ge P P Zn Ge P", "substrate_atoms": 108, "positions_from_the_learned_potential_A": [[-2.44, 5.12, 6.87], [-3.82, 6.23, 7.49], [-0.55, 0.21, 7.89], [-3.03, 3.74, 7.88], [-1.28, 5.65, 8.32], [-5.06, 2.85, 9.07], [-10.16, 6.98, 9.06], [-3.81, 1.58, 9.76], [-2.05, 7.57, 10.21], [-4.55, 4.05, 10.36], [-1.26, 2.12, 10.53], [-2.53, 4.95, 11.51], [-2.54, 0.97, 11.33], [-3.74, 6.19, 12.22], [-0.46, 0.23, 12.48], [-3.02, 3.72, 12.81], [-1.2, 5.69, 12.95], [-5.05, 2.98, 13.71], [-0.04, 6.95, 13.76], [-3.9, 1.71, 14.53], [-2.07, 7.7, 14.66], [-4.62, 4.23, 15.02], [-1.35, 2.27, 15.15], [-2.58, 4.98, 15.92], [-2.51, 1.0, 15.97], [-3.74, 6.24, 16.73], [-0.47, 0.25, 16.87], [-3.02, 3.72, 17.22], [-1.2, 5.69, 17.36], [-5.05, 2.98, 18.12], [-0.04, 6.95, 18.17], [-3.9, 1.71, 18.94], [-2.07, 7.7, 19.07], [-4.62, 4.23, 19.43], [-1.35, 2.27, 19.56], [-2.58, 4.98, 20.33], [-2.51, 1.0, 20.38], [-3.74, 6.24, 21.14], [-0.44, 0.26, 21.39], [-2.98, 3.71, 21.56], [-1.19, 5.71, 21.89], [-5.09, 2.93, 22.7], [-10.17, 6.94, 22.64], [-3.71, 1.79, 23.45], [-2.03, 7.76, 23.71], [-4.61, 4.29, 23.77], [-1.17, 2.25, 24.24], [-2.7, 4.88, 25.61], [-2.54, 1.05, 24.92], [-4.26, 4.61, 26.45], [-0.31, 0.37, 26.15], [-1.94, 4.21, 27.62], [-2.58, 6.56, 26.26], [-0.66, 0.35, 27.9], [-7.53, 5.12, 6.87], [-8.91, 6.23, 7.49], [-5.64, 0.21, 7.89], [-8.12, 3.74, 7.88], [-6.37, 5.65, 8.32], [-10.15, 2.85, 9.07], [-5.07, 6.98, 9.06], [-8.9, 1.58, 9.76], [-7.14, 7.57, 10.21], [-9.64, 4.05, 10.36], [-6.35, 2.12, 10.53], [-7.62, 4.95, 11.51], [-7.63, 0.97, 11.33], [-8.83, 6.19, 12.22], [-5.55, 0.23, 12.48], [-8.11, 3.72, 12.81], [-6.29, 5.69, 12.95], [-10.14, 2.98, 13.71], [-5.13, 6.95, 13.76], [-8.99, 1.71, 14.53], [-7.16, 7.7, 14.66], [-9.71, 4.23, 15.02], [-6.44, 2.27, 15.15], [-7.68, 4.98, 15.92], [-7.6, 1.0, 15.97], [-8.83, 6.24, 16.73], [-5.56, 0.25, 16.87], [-8.11, 3.72, 17.22], [-6.29, 5.69, 17.36], [-10.14, 2.98, 18.12], [-5.13, 6.95, 18.17], [-8.99, 1.71, 18.94], [-7.16, 7.7, 19.07], [-9.71, 4.23, 19.43], [-6.44, 2.27, 19.56], [-7.68, 4.98, 20.33], [-7.6, 1.0, 20.38], [-8.83, 6.24, 21.14], [-5.55, 0.2, 21.34], [-8.08, 3.74, 21.61], [-6.27, 5.68, 21.84], [-10.16, 2.98, 22.81], [-5.08, 6.89, 22.62], [-8.83, 1.83, 23.59], [-7.2, 7.71, 23.64], [-9.61, 4.32, 24.03], [-6.22, 2.11, 24.28], [-7.83, 4.85, 25.09], [-7.59, 0.96, 24.95], [-8.63, 6.28, 25.78], [-5.65, 7.2, 26.11], [-8.52, 3.78, 26.46], [-6.72, 5.17, 27.56], [-5.95, 6.8, 27.79], [-1.81, 4.18, 50.73], [-5.82, 2.16, 50.06], [-0.74, 2.35, 50.04], [-6.88, 4.31, 50.5], [-4.15, 6.22, 48.48], [-2.85, 4.21, 48.56], [-2.93, 0.26, 48.48], [-4.17, 2.24, 48.41], [-6.73, 4.21, 46.52], [-0.36, 2.23, 46.49], [-5.46, 2.25, 46.49], [-1.62, 4.26, 46.5], [-4.16, 2.26, 44.58], [-2.9, 0.25, 44.56], [-2.9, 4.22, 44.55], [-4.16, 6.19, 44.53], [-1.62, 4.2, 42.63], [-5.45, 2.24, 42.61], [-0.36, 2.24, 42.61], [-6.71, 4.25, 42.59], [-4.16, 6.24, 40.69], [-2.9, 4.22, 40.66], [-2.9, 0.25, 40.66], [-4.16, 2.21, 40.64], [-6.71, 4.2, 38.74], [-0.36, 2.24, 38.72], [-5.45, 2.24, 38.72], [-1.62, 4.25, 38.69], [-4.16, 2.26, 36.79], [-2.9, 0.25, 36.77], [-2.9, 4.22, 36.77], [-4.16, 6.19, 36.75], [-1.62, 4.2, 34.85], [-5.45, 2.24, 34.82], [-0.36, 2.24, 34.82], [-6.71, 4.25, 34.8], [-4.12, 6.19, 32.94], [-2.85, 4.18, 32.85], [-2.94, 0.26, 32.91], [-4.19, 2.24, 32.84], [-6.83, 4.2, 30.79], [-5.44, 6.14, 31.02], [-5.45, 2.26, 30.87], [-1.59, 4.2, 30.84], [-4.35, 2.3, 28.82], [-2.86, 0.47, 29.08], [-3.1, 4.25, 29.04], [-4.1, 6.38, 29.1], [-6.9, 0.2, 50.73], [-0.73, 6.13, 50.06], [-5.83, 6.33, 50.04], [-1.79, 0.33, 50.5], [-9.24, 2.24, 48.48], [-7.94, 0.24, 48.56], [-8.02, 4.23, 48.48], [-9.26, 6.21, 48.41], [-1.64, 0.23, 46.52], [-5.45, 6.21, 46.49], [-0.37, 6.23, 46.49], [-6.72, 0.28, 46.5], [-9.25, 6.24, 44.58], [-7.99, 4.22, 44.56], [-7.99, 0.25, 44.55], [-9.25, 2.21, 44.53], [-6.71, 0.22, 42.63], [-0.36, 6.21, 42.61], [-5.45, 6.21, 42.61], [-1.62, 0.27, 42.59], [-9.25, 2.26, 40.69], [-7.99, 0.25, 40.66], [-7.99, 4.22, 40.66], [-9.25, 6.19, 40.64], [-1.62, 0.22, 38.74], [-5.45, 6.21, 38.72], [-0.36, 6.21, 38.72], [-6.71, 0.27, 38.69], [-9.25, 6.24, 36.79], [-7.99, 4.22, 36.77], [-7.99, 0.25, 36.77], [-9.25, 2.21, 36.75], [-6.71, 0.22, 34.85], [-0.36, 6.21, 34.82], [-5.45, 6.21, 34.82], [-1.62, 0.27, 34.8], [-9.24, 2.29, 32.91], [-8.03, 0.26, 32.92], [-7.96, 4.24, 32.83], [-9.26, 6.18, 32.84], [-1.61, 0.26, 31.05], [-0.22, 2.18, 30.88], [-0.4, 6.22, 30.93], [-6.63, 0.24, 31.06], [-9.47, 6.39, 28.88], [-8.4, 4.17, 28.54], [-7.79, 0.09, 29.1], [-9.22, 1.9, 28.83]], "relaxed_positions_A": [[-2.44, 5.12, 6.87], [-3.82, 6.23, 7.49], [-0.55, 0.21, 7.89], [-3.03, 3.74, 7.88], [-1.28, 5.65, 8.32], [-5.06, 2.85, 9.07], [-10.16, 6.98, 9.06], [-3.81, 1.58, 9.76], [-2.05, 7.57, 10.21], [-4.55, 4.05, 10.36], [-1.26, 2.12, 10.53], [-2.53, 4.95, 11.51], [-2.54, 0.97, 11.33], [-3.74, 6.19, 12.22], [-0.46, 0.23, 12.48], [-3.02, 3.72, 12.81], [-1.2, 5.69, 12.95], [-5.05, 2.98, 13.71], [-0.04, 6.95, 13.76], [-3.9, 1.71, 14.53], [-2.07, 7.7, 14.66], [-4.62, 4.23, 15.02], [-1.35, 2.27, 15.15], [-2.58, 4.98, 15.92], [-2.51, 1.0, 15.97], [-3.74, 6.24, 16.73], [-0.47, 0.25, 16.87], [-3.02, 3.72, 17.22], [-1.2, 5.69, 17.36], [-5.05, 2.98, 18.12], [-0.04, 6.95, 18.17], [-3.9, 1.71, 18.94], [-2.07, 7.7, 19.07], [-4.62, 4.23, 19.43], [-1.35, 2.27, 19.56], [-2.58, 4.98, 20.33], [-2.51, 1.0, 20.38], [-3.74, 6.24, 21.14], [-0.46, 0.25, 21.36], [-3.0, 3.71, 21.57], [-1.19, 5.7, 21.88], [-5.06, 2.93, 22.69], [-10.19, 6.94, 22.62], [-3.7, 1.79, 23.43], [-2.01, 7.77, 23.68], [-4.6, 4.28, 23.76], [-1.15, 2.27, 24.22], [-2.7, 4.87, 25.6], [-2.5, 1.06, 24.9], [-4.25, 4.58, 26.44], [-0.32, 0.36, 26.1], [-1.95, 4.2, 27.62], [-2.61, 6.57, 26.21], [-0.67, 0.35, 27.86], [-7.53, 5.12, 6.87], [-8.91, 6.23, 7.49], [-5.64, 0.21, 7.89], [-8.12, 3.74, 7.88], [-6.37, 5.65, 8.32], [-10.15, 2.85, 9.07], [-5.07, 6.98, 9.06], [-8.9, 1.58, 9.76], [-7.14, 7.57, 10.21], [-9.64, 4.05, 10.36], [-6.35, 2.12, 10.53], [-7.62, 4.95, 11.51], [-7.63, 0.97, 11.33], [-8.83, 6.19, 12.22], [-5.55, 0.23, 12.48], [-8.11, 3.72, 12.81], [-6.29, 5.69, 12.95], [-10.14, 2.98, 13.71], [-5.13, 6.95, 13.76], [-8.99, 1.71, 14.53], [-7.16, 7.7, 14.66], [-9.71, 4.23, 15.02], [-6.44, 2.27, 15.15], [-7.68, 4.98, 15.92], [-7.6, 1.0, 15.97], [-8.83, 6.24, 16.73], [-5.56, 0.25, 16.87], [-8.11, 3.72, 17.22], [-6.29, 5.69, 17.36], [-10.14, 2.98, 18.12], [-5.13, 6.95, 18.17], [-8.99, 1.71, 18.94], [-7.16, 7.7, 19.07], [-9.71, 4.23, 19.43], [-6.44, 2.27, 19.56], [-7.68, 4.98, 20.33], [-7.6, 1.0, 20.38], [-8.83, 6.24, 21.14], [-5.56, 0.19, 21.33], [-8.09, 3.74, 21.61], [-6.28, 5.67, 21.84], [-10.13, 2.99, 22.79], [-5.1, 6.89, 22.6], [-8.81, 1.83, 23.56], [-7.18, 7.71, 23.62], [-9.61, 4.32, 24.01], [-6.21, 2.11, 24.28], [-7.82, 4.83, 25.08], [-7.57, 0.95, 24.93], [-8.61, 6.3, 25.75], [-5.68, 7.23, 26.1], [-8.53, 3.79, 26.44], [-6.72, 5.2, 27.55], [-5.97, 6.83, 27.78], [-1.81, 4.18, 50.72], [-5.82, 2.16, 50.04], [-0.74, 2.36, 50.02], [-6.88, 4.31, 50.48], [-4.15, 6.22, 48.46], [-2.85, 4.22, 48.54], [-2.93, 0.26, 48.46], [-4.18, 2.24, 48.39], [-6.73, 4.21, 46.51], [-0.36, 2.24, 46.47], [-5.46, 2.25, 46.48], [-1.63, 4.26, 46.48], [-4.16, 2.26, 44.56], [-2.9, 0.25, 44.54], [-2.91, 4.23, 44.54], [-4.16, 6.19, 44.52], [-1.62, 4.2, 42.62], [-5.45, 2.24, 42.59], [-0.36, 2.24, 42.6], [-6.71, 4.25, 42.57], [-4.16, 6.24, 40.67], [-2.9, 4.23, 40.65], [-2.91, 0.25, 40.65], [-4.16, 2.21, 40.63], [-6.71, 4.2, 38.72], [-0.36, 2.24, 38.7], [-5.45, 2.24, 38.7], [-1.62, 4.25, 38.68], [-4.16, 2.26, 36.78], [-2.9, 0.25, 36.76], [-2.91, 4.23, 36.75], [-4.16, 6.19, 36.73], [-1.62, 4.2, 34.83], [-5.45, 2.24, 34.81], [-0.36, 2.24, 34.81], [-6.71, 4.25, 34.79], [-4.12, 6.2, 32.92], [-2.85, 4.19, 32.84], [-2.94, 0.27, 32.89], [-4.19, 2.24, 32.82], [-6.84, 4.2, 30.76], [-5.44, 6.15, 31.0], [-5.46, 2.26, 30.84], [-1.6, 4.2, 30.81], [-4.37, 2.28, 28.78], [-2.88, 0.46, 29.05], [-3.13, 4.24, 29.02], [-4.1, 6.37, 29.07], [-6.9, 0.2, 50.72], [-0.73, 6.14, 50.04], [-5.83, 6.33, 50.02], [-1.79, 0.33, 50.48], [-9.24, 2.25, 48.46], [-7.95, 0.24, 48.54], [-8.02, 4.24, 48.46], [-9.27, 6.21, 48.39], [-1.64, 0.24, 46.51], [-5.45, 6.21, 46.47], [-0.37, 6.23, 46.48], [-6.72, 0.28, 46.48], [-9.25, 6.24, 44.56], [-7.99, 4.23, 44.54], [-8.0, 0.25, 44.54], [-9.25, 2.21, 44.52], [-6.71, 0.23, 42.62], [-0.36, 6.21, 42.59], [-5.45, 6.21, 42.6], [-1.62, 0.28, 42.57], [-9.25, 2.26, 40.67], [-7.99, 0.25, 40.65], [-8.0, 4.23, 40.65], [-9.25, 6.19, 40.63], [-1.62, 0.23, 38.72], [-5.45, 6.21, 38.7], [-0.36, 6.21, 38.7], [-6.71, 0.28, 38.68], [-9.25, 6.24, 36.78], [-7.99, 4.23, 36.76], [-8.0, 0.25, 36.75], [-9.25, 2.21, 36.73], [-6.71, 0.23, 34.83], [-0.36, 6.21, 34.81], [-5.45, 6.21, 34.81], [-1.62, 0.28, 34.79], [-9.24, 2.29, 32.89], [-8.04, 0.26, 32.91], [-7.97, 4.24, 32.82], [-9.26, 6.18, 32.82], [-1.62, 0.26, 31.03], [-0.22, 2.19, 30.86], [-0.4, 6.22, 30.9], [-6.64, 0.24, 31.05], [-9.46, 6.39, 28.84], [-8.39, 4.16, 28.56], [-7.81, 0.1, 29.1], [-9.23, 1.9, 28.77]], "largest_force_eV_per_A": 0.075}, "notes_on_the_results": {"warnings": ["The joined cell has rearranged, moving an atom of F in GeF₂ by 2.0 Å, and another search could end elsewhere.", "The crystals have begun to react or mix, and the values include that. These atoms have lost at least half of their shortest bonds to their own crystal, and are bonded to the other: 1 Ge of GeF₂ (from F to P)."]}, "run_times": ["structure search with the learned potential PET-MAD and D3 (204 atoms): 1,046 s on 16 vCPUs (AMD EPYC).", "r²SCAN+rVV10 potentials and edges of a bulk crystal in our DFT code, 2 runs (8 to 12 atoms): 5 to 6 s each on 16 vCPUs (AMD EPYC).", "HSE06 band edges of a bulk crystal in our DFT code, 2 runs (8 to 12 atoms): 11 to 21 s each on 16 vCPUs (AMD EPYC).", "r²SCAN+rVV10 relaxation of a slab in our DFT code, 3 runs (96 to 204 atoms): 104 to 408 s each on 16 vCPUs (Intel Xeon).", "r²SCAN+rVV10 single point of a slab in our DFT code, 3 runs (96 to 204 atoms): 177 to 377 s each on 16 vCPUs (Intel Xeon)."]}